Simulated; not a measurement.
{"material": "Pnma BaBr₂(100) on P2₁3 RuGe(100)", "family": "junctions of semiconductors and insulators", "design": {"substrate": "RuGe", "film": "BaBr2", "fit": 1}, "method": "One abrupt interface between two stoichiometric slabs in vacuum, at 0 K, with the film strained to the substrate. Indices are on the axes of each space group's standard setting. Each crystal was relaxed beforehand in r²SCAN+rVV10 in VASP. The learned potential PET-MAD ranked its faces and endings, and with D3 chose the arrangement, and but for magnetic metals and some other magnets set the film's thinning and inner displacements and each slab's far face, which DFT holds as they are. r²SCAN+rVV10 in our DFT code (PAW, 480 eV, dipole correction) relaxed up to 6 Å on each side of the interface, and the same atoms of each slab alone, for up to three pairs of endings. The values are those of the pair with the highest work of separation less the cost of its two cuts, which is the potential's less what the bare slabs gain in DFT. Band edges are those of the unstrained bulk crystals in HSE06, plus any spin–orbit shift from r²SCAN in VASP, lined up by the atoms' potentials in each slab's middle, and followed to the interface along any field there.", "check_against_measurements": {"summary": "The valence offsets were compared with published measurements on 103 pairs, whatever face was measured, and the conduction offsets on 40, many of them derived from measured gaps. They were 0.91 and 0.93 eV off (root mean square). Half of the valence offsets were within 0.38 eV, but 19 missed by over 1 eV, and the worst by 3.9 eV. Sorted afterwards, those with a face that is said to be made neutral by a partly filled plane, or with a warning of a field, did no better than predicting no change, and those with a gap of over 6 eV were about 1.2 eV off. The work and the dipole are unchecked. About a fifth of the library was added after this comparison: most of its magnets, ordered alloys and semimetals, every crystal of over 24 atoms, and those with Pr, Nd or a noble gas.", "properties": {"valence offset": {"bar": "missed, with a mean error in a change of 0.92 eV, against a bar of 0.35 and 1.76 for predicting no change", "least_change_taken_as_resolved": "0.95 eV"}, "conduction offset": {"bar": "missed, with a mean error in a change of 0.70 eV, against a bar of 0.35 and 1.42 for predicting no change", "least_change_taken_as_resolved": "0.95 eV"}}}, "warnings": ["Nothing tests how far the two crystals would react in time, or whether this interface could be grown. Other faces, endings or oxygen contents can give very different values."], "caution": "Some of these results are doubtful; see the notes after them.", "substrate": {"formula": "RuGe", "space_group": "P2_13", "lattice_lengths_A": [4.843, 4.843, 4.843], "face": "(100)", "cells_in_the_ending": 1, "outer_planes_before_relaxing": "RuGe, RuGe at 1.1 Å, RuGe at 2.5 Å", "on_the_relaxed_bare_face": "each element's outermost atom lies at a depth of 0.0 Å for Ge and 0.1 Å for Ru", "hse06_gap_eV": 0.55, "r2scan_rvv10_gap_without_spin_orbit_coupling_eV": 0.19, "spin_orbit_coupling_included": true, "bare_ionisation_energy_eV": 4.87, "bare_electron_affinity_eV": 4.32}, "film": {"formula": "BaBr2", "space_group": "Pnma", "lattice_lengths_A": [8.241, 4.939, 9.924], "face": "(100)", "cells_in_the_ending": 1, "outer_planes_before_relaxing": "Br, Br at 1.0 Å, Ba₂ at 1.8 Å, Br at 2.7 Å", "on_the_relaxed_bare_face": "each element's outermost atom lies at a depth of 0.0 Å for Br and 1.3 Å for Ba", "note": "The lattice lengths are the unstrained crystal's, and the bare levels the strained film's.", "hse06_gap_eV": 5.19, "r2scan_rvv10_gap_without_spin_orbit_coupling_eV": 4.68, "spin_orbit_coupling_included": true, "bare_ionisation_energy_eV": 7.71, "bare_electron_affinity_eV": 2.52}, "fit": "1 cell of BaBr₂(100) on 2 of RuGe(100), with [010] along [010], in 46.9 Å² and 110 atoms; the film is strained by −1.9% and −2.4% in the plane and +2.4% along its normal", "values": {"valence_offset_eV": -2.84, "conduction_offset_eV": 1.81, "work_of_separation_J_per_m2": 0.74, "shortest_distance_across_A": 2.55, "interface_dipole_eV": 0.01, "alignment": "straddling (type I), with the lower conduction edge in RuGe and the higher valence edge in RuGe"}, "standard_errors": {}, "definitions": {"valence_offset_eV": "The film's valence edge less the substrate's.", "conduction_offset_eV": "The film's conduction edge less the substrate's.", "work_of_separation_J_per_m2": "The energy to part the interface into two relaxed slabs, with the film still strained.", "shortest_distance_across_A": "The shortest distance between an atom of the substrate and one of the film.", "interface_dipole_eV": "How far joining raises the film's levels against the substrate's, from where a common vacuum level puts them."}, "search": ["the learned potential PET-MAD, with D3's dispersion, relaxed 32 placings of 2 pairs of endings, and has a work of separation of 0.87 J/m² for this one", "RuGe ends, before relaxing and in one cell of its face, in RuGe, RuGe at 1.1 Å, RuGe at 2.5 Å", "BaBr₂ ends, before relaxing and in one cell of its face, in Br, Br at 1.0 Å, Ba₂ at 1.8 Å, Br at 2.7 Å"], "other_endings": ["in the same DFT with BaBr₂ ending in Br, Br at 1.4 Å, Ba₂ at 2.3 Å, which ranks 0.06 J/m² behind: valence offset −2.82 eV, conduction offset +1.82 eV, dipole +0.01 eV and work of separation 0.74 J/m², with a bare ionisation energy of 7.70 eV for BaBr₂ and Br–Ru nearest across (its joined cell's furthest atom, of Br, moved 4.35 Å; less sure, for next to no gap in the joined cell, states deep in a bare slab's gap, a rearranged joined cell and a rearranged bare slab)"], "bonding": "shortest distance across 2.55 Å (Br–Ru, the film's atom first); contacts within 1.17 times their covalent radii and 0.7 Å of both atoms' shortest: Br–Ru 4.3 per nm² at 2.55–2.63 Å, Ba–Ge 4.3 per nm² at 3.64–3.80 Å", "structure": {"cell_A": [[4.843, 0.0, 0.0], [0.0, 9.686, 0.0], [0.0, 0.0, 57.6]], "symbols": "Ru Ge Ge Ru Ru Ge Ge Ru Ru Ge Ge Ru Ru Ge Ge Ru Ru Ge Ge Ru Ru Ge Ge Ru Ru Ge Ge Ru Ru Ge Ge Ru Ru Ge Ge Ru Ru Ge Ge Ru Ru Ge Ge Ru Ru Ge Ge Ru Ru Ge Ge Ru Ru Ge Ge Ru Ru Ge Ge Ru Ru Ge Ge Ru Ru Ge Ge Ru Ru Ge Ge Ru Ru Ge Ge Ru Ru Ge Ge Ru Br Br Ba Ba Br Br Br Br Ba Ba Br Br Br Br Ba Ba Br Br Br Br Ba Ba Br Br Br Br Ba Ba Br Br", "substrate_atoms": 80, "positions_from_the_learned_potential_A": [[1.58, 0.74, 6.65], [0.85, 3.15, 6.55], [3.99, 0.75, 7.27], [3.17, 3.1, 7.53], [0.63, 4.19, 8.85], [1.65, 1.68, 8.94], [3.21, 4.06, 9.8], [4.23, 1.8, 9.96], [1.81, 0.63, 11.19], [0.79, 3.21, 11.37], [4.05, 0.79, 12.21], [3.04, 3.04, 12.38], [0.62, 4.22, 13.63], [1.63, 1.63, 13.8], [3.21, 4.05, 14.63], [4.22, 1.8, 14.8], [1.8, 0.62, 16.05], [0.79, 3.21, 16.22], [4.05, 0.79, 17.06], [3.04, 3.04, 17.23], [0.62, 4.22, 18.47], [1.63, 1.63, 18.64], [3.21, 4.05, 19.48], [4.22, 1.8, 19.65], [1.8, 0.62, 20.89], [0.79, 3.21, 21.06], [4.05, 0.79, 21.9], [3.04, 3.04, 22.07], [0.62, 4.22, 23.31], [1.63, 1.63, 23.48], [3.21, 4.06, 24.32], [4.22, 1.77, 24.5], [1.8, 0.61, 25.74], [0.77, 3.22, 25.85], [4.07, 0.76, 26.79], [3.02, 3.07, 26.81], [0.69, 4.17, 28.09], [1.6, 1.63, 28.33], [3.14, 4.17, 29.04], [4.02, 1.81, 29.1], [1.58, 5.58, 6.65], [0.85, 7.99, 6.55], [3.99, 5.59, 7.27], [3.17, 7.95, 7.53], [0.63, 9.04, 8.85], [1.65, 6.52, 8.94], [3.21, 8.91, 9.8], [4.23, 6.65, 9.96], [1.81, 5.48, 11.19], [0.79, 8.06, 11.37], [4.05, 5.63, 12.21], [3.04, 7.89, 12.38], [0.62, 9.06, 13.63], [1.63, 6.47, 13.8], [3.21, 8.89, 14.63], [4.22, 6.64, 14.8], [1.8, 5.46, 16.05], [0.79, 8.06, 16.22], [4.05, 5.63, 17.06], [3.04, 7.89, 17.23], [0.62, 9.06, 18.47], [1.63, 6.47, 18.64], [3.21, 8.89, 19.48], [4.22, 6.64, 19.65], [1.8, 5.46, 20.89], [0.79, 8.06, 21.06], [4.05, 5.63, 21.9], [3.04, 7.89, 22.07], [0.62, 9.06, 23.31], [1.63, 6.47, 23.48], [3.21, 8.9, 24.33], [4.23, 6.65, 24.51], [1.82, 5.48, 25.73], [0.79, 8.05, 25.92], [4.07, 5.65, 26.78], [3.05, 7.92, 26.91], [0.71, 9.0, 28.19], [1.61, 6.49, 28.4], [3.21, 9.0, 29.21], [4.05, 6.56, 29.19], [2.53, 6.85, 51.05], [2.53, 1.05, 50.84], [2.53, 3.91, 49.38], [0.11, 8.73, 49.71], [0.11, 5.72, 48.51], [0.11, 1.9, 47.78], [2.53, 8.37, 47.16], [2.53, 4.44, 46.18], [2.53, 1.46, 45.28], [0.11, 6.3, 45.28], [0.11, 9.3, 44.34], [0.11, 3.49, 43.42], [2.53, 6.73, 42.92], [2.53, 0.92, 41.99], [2.53, 3.92, 41.06], [0.11, 8.77, 41.06], [0.11, 5.76, 40.13], [0.11, 1.89, 39.2], [2.53, 8.33, 38.7], [2.53, 4.46, 37.78], [2.53, 1.46, 36.84], [0.11, 6.3, 36.84], [0.11, 9.28, 35.87], [0.13, 3.54, 34.96], [2.53, 6.76, 34.33], [2.53, 0.87, 33.6], [2.58, 3.94, 32.59], [0.09, 8.79, 32.57], [0.13, 5.87, 31.49], [0.17, 2.07, 31.39]], "relaxed_positions_A": [[1.58, 0.74, 6.65], [0.85, 3.15, 6.55], [3.99, 0.75, 7.27], [3.17, 3.1, 7.53], [0.63, 4.19, 8.85], [1.65, 1.68, 8.94], [3.21, 4.06, 9.8], [4.23, 1.8, 9.96], [1.81, 0.63, 11.19], [0.79, 3.21, 11.37], [4.05, 0.79, 12.21], [3.04, 3.04, 12.38], [0.62, 4.22, 13.63], [1.63, 1.63, 13.8], [3.21, 4.05, 14.63], [4.22, 1.8, 14.8], [1.8, 0.62, 16.05], [0.79, 3.21, 16.22], [4.05, 0.79, 17.06], [3.04, 3.04, 17.23], [0.62, 4.22, 18.47], [1.63, 1.63, 18.64], [3.21, 4.05, 19.48], [4.22, 1.8, 19.65], [1.8, 0.62, 20.89], [0.79, 3.21, 21.06], [4.05, 0.79, 21.9], [3.04, 3.04, 22.07], [0.62, 4.22, 23.31], [1.63, 1.63, 23.48], [3.21, 4.07, 24.32], [4.22, 1.78, 24.48], [1.79, 0.62, 25.73], [0.76, 3.23, 25.85], [4.04, 0.77, 26.79], [3.02, 3.09, 26.78], [0.71, 4.2, 28.07], [1.6, 1.69, 28.35], [3.18, 4.14, 29.04], [4.01, 1.79, 29.11], [1.58, 5.58, 6.65], [0.85, 7.99, 6.55], [3.99, 5.59, 7.27], [3.17, 7.95, 7.53], [0.63, 9.04, 8.85], [1.65, 6.52, 8.94], [3.21, 8.91, 9.8], [4.23, 6.65, 9.96], [1.81, 5.48, 11.19], [0.79, 8.06, 11.37], [4.05, 5.63, 12.21], [3.04, 7.89, 12.38], [0.62, 9.06, 13.63], [1.63, 6.47, 13.8], [3.21, 8.89, 14.63], [4.22, 6.64, 14.8], [1.8, 5.46, 16.05], [0.79, 8.06, 16.22], [4.05, 5.63, 17.06], [3.04, 7.89, 17.23], [0.62, 9.06, 18.47], [1.63, 6.47, 18.64], [3.21, 8.89, 19.48], [4.22, 6.64, 19.65], [1.8, 5.46, 20.89], [0.79, 8.06, 21.06], [4.05, 5.63, 21.9], [3.04, 7.89, 22.07], [0.62, 9.06, 23.31], [1.63, 6.47, 23.48], [3.21, 8.9, 24.33], [4.23, 6.65, 24.49], [1.81, 5.5, 25.71], [0.79, 8.06, 25.92], [4.04, 5.65, 26.78], [3.05, 7.93, 26.88], [0.73, 9.05, 28.16], [1.61, 6.53, 28.44], [3.27, 8.94, 29.19], [4.04, 6.53, 29.19], [2.52, 6.83, 51.07], [2.52, 1.03, 50.86], [2.52, 3.89, 49.4], [0.1, 8.71, 49.72], [0.1, 5.7, 48.53], [0.1, 1.88, 47.8], [2.52, 8.35, 47.18], [2.52, 4.42, 46.2], [2.52, 1.44, 45.29], [0.1, 6.28, 45.3], [0.1, 9.28, 44.36], [0.1, 3.47, 43.44], [2.52, 6.71, 42.93], [2.52, 0.9, 42.01], [2.52, 3.9, 41.07], [0.1, 8.75, 41.08], [0.1, 5.74, 40.14], [0.1, 1.87, 39.22], [2.52, 8.31, 38.71], [2.52, 4.44, 37.79], [2.52, 1.44, 36.85], [0.1, 6.28, 36.86], [0.1, 9.27, 35.93], [0.12, 3.49, 35.01], [2.51, 6.73, 34.4], [2.51, 0.82, 33.64], [2.57, 3.9, 32.62], [0.08, 8.76, 32.61], [0.11, 5.84, 31.56], [0.13, 2.05, 31.45]], "largest_force_eV_per_A": 0.021}, "notes_on_the_results": {"warnings": ["Alone, the slab of RuGe has states deep in its gap, as a face that isn't fully reconstructed does. Its bare levels, the dipole and the work may therefore be far from a real surface's, and so may the line-up where the crystals hardly bond.", "The joined cell has next to no gap in r²SCAN, so the offsets depend on how the states there are filled."]}, "run_times": ["structure search with the learned potential PET-MAD and D3 (110 atoms): 213 s on 16 vCPUs (AMD EPYC).", "r²SCAN+rVV10 potentials and edges of a bulk crystal in our DFT code, 2 runs (8 to 12 atoms): 6 to 8 s each on 16 vCPUs (AMD EPYC).", "HSE06 band edges of a bulk crystal in our DFT code, 2 runs (8 to 12 atoms): 11 to 30 s each on 16 vCPUs (Intel Xeon).", "r²SCAN+rVV10 relaxation of a slab in our DFT code, 5 runs (30 to 110 atoms): 28 to 438 s each on 16 vCPUs (Intel Xeon).", "r²SCAN+rVV10 single point of a slab in our DFT code, 5 runs (30 to 110 atoms): 27 to 335 s each on 16 vCPUs (Intel Xeon)."]}